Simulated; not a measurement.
{"series": "Single impacts of Ar at 15 eV on bare faces of the class: metal, along the normal, aimed at a point 0.1 Å from the middle of the widest gap between the top atoms", "what_changes": "the material or face, and with it the cell", "about": "These values are gathered from the members' own records, and the series may have further members that aren't given here. A pair of members is compared in the methods that have both. The methods disagree on it if two put it in opposite orders, each by more than any stated margin, and it's otherwise too close to tell if one is within that margin. Signs are counted likewise. A percentage is null where the mean size is within the margin. Agreement between methods doesn't show that they're right.", "quantities": [{"quantity": "the share of its energy that the projectile takes away, in %", "methods_and_checks": ["Each value is from one trajectory of a neutral atom into a slab at rest, by Born–Oppenheimer dynamics in VASP in the functional that is named. In r²SCAN this method passed our check against measured scattering and trapping of noble gases on Pt and W, which doesn't test damage or sputtering. The periodic cells are small, which can change what leaves and the damage. Such cells were tested against much larger ones with Ar, on a learned potential. Where either cell lost an atom off its top, both lost as many in about 70%. The counts of broken bonds differed by 28% of their mean. Bonds are judged by distance."], "members": [{"member": "bare Cu(111)", "note": "In r²SCAN: The Ar is reflected, and keeps 2.17 eV (14.4% of its energy). Nothing else leaves within 217 fs. No bond is left broken or new.", "r²SCAN": 14.4}, {"member": "bare Mo(110)", "note": "In r²SCAN: The Ar is reflected, and keeps 3.12 eV (20.8% of its energy). Nothing else leaves within 211 fs. No bond is left broken or new.", "r²SCAN": 20.8}, {"member": "bare Ru(0001)", "note": "In r²SCAN: The Ar is reflected, and keeps 4.43 eV (29.6% of its energy). Nothing else leaves within 196 fs. No bond is left broken or new.", "r²SCAN": 29.6}, {"member": "bare W(110)", "note": "In r²SCAN: The Ar is reflected, and keeps 6.77 eV (45.1% of its energy). Nothing else leaves within 174 fs. No bond is left broken or new.", "r²SCAN": 45.1}]}, {"quantity": "the projectile's greatest depth beneath the host's highest atom, in Å", "methods_and_checks": ["Each value is from one trajectory of a neutral atom into a slab at rest, by Born–Oppenheimer dynamics in VASP in the functional that is named. In r²SCAN this method passed our check against measured scattering and trapping of noble gases on Pt and W, which doesn't test damage or sputtering."], "members": [{"member": "bare Cu(111)", "r²SCAN": -0.67}, {"member": "bare Mo(110)", "r²SCAN": -0.66}, {"member": "bare Ru(0001)", "r²SCAN": -0.79}, {"member": "bare W(110)", "r²SCAN": -0.78}]}, {"quantity": "the greatest kinetic energy of any of the slab's atoms, in eV", "methods_and_checks": ["Each value is from one trajectory of a neutral atom into a slab at rest, by Born–Oppenheimer dynamics in VASP in the functional that is named. In r²SCAN this method passed our check against measured scattering and trapping of noble gases on Pt and W, which doesn't test damage or sputtering."], "members": [{"member": "bare Cu(111)", "r²SCAN": 3.07}, {"member": "bare Mo(110)", "r²SCAN": 2.72}, {"member": "bare Ru(0001)", "r²SCAN": 2.26}, {"member": "bare W(110)", "r²SCAN": 2.09}]}, {"quantity": "the potential energy at the step with the greatest force on the projectile, in eV", "methods_and_checks": ["Single points in VASP on structures from one r²SCAN trajectory for each member, counted from the slab at rest and the projectile far away. All the methods share those structures, and what an impact leaves is partly chance, so their agreement doesn't make a jump between members a trend. No such energy has been checked against a measurement."], "members": [{"member": "bare Cu(111)", "r²SCAN": 9.3, "r²SCAN+rVV10": 9.07, "PBEsol": 8.67, "RPBE": 10.57}, {"member": "bare Mo(110)", "r²SCAN": 10.32, "r²SCAN+rVV10": 10.08, "PBEsol": 9.27, "RPBE": 11.12}, {"member": "bare Ru(0001)", "r²SCAN": 10.75, "r²SCAN+rVV10": 10.51, "PBEsol": 9.85, "RPBE": 11.77}, {"member": "bare W(110)", "r²SCAN": 12.2, "r²SCAN+rVV10": 11.96, "PBEsol": 11.15, "RPBE": 13.13}], "agreement": {"margin": 0.2, "all methods": {"on_each_member's_sign": {"agree": 4, "disagree": 0}, "on_each_pair's_order": {"agree": 6, "disagree": 0}}, "r²SCAN+rVV10 against r²SCAN": {"on_each_member's_sign": {"agree": 4, "disagree": 0}, "on_each_pair's_order": {"agree": 6, "disagree": 0}, "mean_difference": -0.237, "mean_absolute_difference_as_percent_of_the_mean_size": 2.2, "mean_absolute_difference_in_changes_between_members_as_percent_of_their_mean_size": 0.3}, "PBEsol against r²SCAN": {"on_each_member's_sign": {"agree": 4, "disagree": 0}, "on_each_pair's_order": {"agree": 6, "disagree": 0}, "mean_difference": -0.908, "mean_absolute_difference_as_percent_of_the_mean_size": 8.5, "mean_absolute_difference_in_changes_between_members_as_percent_of_their_mean_size": 15.4}, "RPBE against r²SCAN": {"on_each_member's_sign": {"agree": 4, "disagree": 0}, "on_each_pair's_order": {"agree": 6, "disagree": 0}, "mean_difference": 1.0, "mean_absolute_difference_as_percent_of_the_mean_size": 9.4, "mean_absolute_difference_in_changes_between_members_as_percent_of_their_mean_size": 16.4}}}]}